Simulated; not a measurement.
{"property": "nucleation of a metal on a surface: a small cluster, flat against heaped", "metal": "Re", "atoms": 5, "substrate": "bare TiC(100)", "series": ["Re clusters on bare TiC(100), by the number of atoms", "Clusters of 5 atoms on bare TiC(100), by the metal", "Clusters of 5 Re atoms, by the substrate"], "slab": "The slab was cut from the bulk crystal, with 4 atomic layers. The lowest 2 are held at the bulk's places. Its cell has 104 atoms. ", "method": "Plane-wave PAW DFT, with a dipole correction, a 3×3 k-mesh and 0.15 eV of Gaussian smearing, from which the energies are extrapolated to none. r²SCAN+rVV10 (cutoff 450 eV) chose the structures. RPBE (420 eV) and PBEsol (420 eV) relaxed those again wherever they give a value, with no wider search. All are on r²SCAN+rVV10's lattice. In the DFT code each final energy had a search for lower electronic states with collinear spins, which doesn't try every magnetic order. There is no spin–orbit, zero-point or thermal term, and no vibrations were calculated. The free atom is in each method's lowest state, which needn't be the real atom's.", "search": "The learned potentials PET-MAD-S v1.6.0 and PET-OMat-S v1.0.0 (with D3) and a third one relaxed 470 random, grown and altered starts, and any that split or came within 4.3 Å of its periodic image was dropped. r²SCAN+rVV10 at 450 eV on a 2×2 k-mesh shifted off Γ began to relax 21 of their low structures, and went on with 3, of which 2 had the full settings. A potential also chose some of the relaxations' steps, but every structure here ends on DFT's own forces (at most 0.06 eV/Å, or 0.08 in the other relaxed methods).", "definitions": "A cluster is heaped if an atom sits on top of others, or stands over 1.2 Å above one and clearly further from the slab, so an upright one counts. Any other is called flat, and can be tilted, puckered or even three-dimensional. Either may be a saddle. One under which a bond of the slab has parted counts apart, as reacted. Reactions, alloying and defects weren't searched for. But for their difference, the energies are of the lower of flat and heaped, and a positive binding is a gain.", "known_errors": "This method missed our own marks against measurements. In r²SCAN+rVV10, dimers' binding on metals had a median error of 47% (0.09 eV; always guessing the measured median gives 34%), too strong in 6 of 14, with the right sign in 10 of 11 changes over 0.1 eV. Lone atoms' binding, nearly all on metals, had a median error of 26% (0.53 eV; always guessing the measured median gives 15%), too strong in 21 of 26, with the right sign in 48 of 62 changes over 0.1 eV. Whether the flat cluster of six is the lower gave the observed wetting in 50 of 59 pairs, and wrongly said 'wets' in 9 and 'does not wet' in 0, while guessing that metals alone are wetted gets 50. No nitride, silica or passivated face was among these. A search of twice the effort from another seed, on 25 random pairs of this sort, ended over 0.1 eV lower for 8 of 129 structures and as much higher for 1 (by at most 1.2 eV, or 11% of that one's binding against free atoms). It found 6 forms that the first hadn't, and missed 3. With a denser mesh (and a metal one layer thicker) or a wider sheet, the binding per atom of 12 clusters of four against free atoms moved by at most 0.09 eV (2%). Heaped less flat moved by at most 0.11 eV (10% of its mean size), but for one case whose new search missed the lowest heap, by 2.0 eV.", "energies_eV": {"heaped less flat, for the whole cluster (positive if flat is lower)": {"r²SCAN+rVV10": -0.03, "RPBE": -0.07, "PBEsol": 0.04}, "binding per atom, against lone adatoms": {"r²SCAN+rVV10": 1.36, "RPBE": 1.3, "PBEsol": 1.38}, "binding of the last atom, against a lone adatom": {"r²SCAN+rVV10": 0.99, "RPBE": 0.97, "PBEsol": 1.0}, "energy per atom over the bulk metal": {"r²SCAN+rVV10": 1.96, "RPBE": 1.76, "PBEsol": 1.89}, "binding per atom, against free atoms": {"r²SCAN+rVV10": 6.0, "RPBE": 5.28, "PBEsol": 6.89}, "binding against two clusters, of 3 and 2 atoms": {"r²SCAN+rVV10": 3.95, "RPBE": 3.54, "PBEsol": 3.9}}, "agreement_on_the_sign": {"heaped less flat, for the whole cluster (positive if flat is lower)": "too close to tell, as a value is within 0.05 eV of zero", "binding per atom, against lone adatoms": "all 3 methods agree"}, "structures_in_r²SCAN+rVV10": {"surface_cell_ang": [[11.02, 0.0], [0.0, 11.02]], "flat": {"shape": "planar", "raised_atoms": 0, "distances_between_neighbours_ang": [2.37, 2.37, 2.39, 2.43, 2.54, 3.02], "each_atom's_nearest_in_the_slab_ang": ["C 1.95", "C 1.93", "C 1.90", "C 1.91", "C 1.96"], "heights_over_the_clean_slab's_highest_atom_but_H_ang": [2.01, 1.94, 1.76, 1.95, 1.95], "largest_move_of_a_slab_atom_but_H_ang": 0.2, "bader_charge_e": 0.41, "atoms'_Hirshfeld_moments_muB": [0.3, 0.7, 0.0, -0.1, 0.6], "moment_of_the_cell_muB": 1.9, "work_function_eV": 4.31, "binding_within_the_cluster_lifted_off_and_frozen_eV": 13.98, "binding_of_that_frozen_cluster_to_the_slab_eV": 15.96, "distance_to_its_periodic_image_ang": 6.6, "atoms_from_its_middle_ang": ["Re 0.39 1.99 0.09", "Re 2.47 0.85 0.02", "Re -1.23 0.04 -0.16", "Re -2.60 -1.90 0.03", "Re 0.97 -0.98 0.03"], "nearest_slab_atoms_ang": ["C -1.38 0.18 -2.05", "C -3.07 -2.40 -1.75", "C 2.91 1.01 -1.86", "C 0.32 2.71 -1.72", "C 1.18 -1.59 -1.82", "Ti 0.73 0.58 -2.09", "Ti -0.92 -2.09 -2.00", "Ti -3.56 -0.23 -1.98", "Ti 3.36 -1.18 -2.01", "Ti -1.88 2.33 -2.01", "Ti 2.50 3.20 -2.01", "Ti 5.03 1.45 -2.04", "Ti -2.65 -4.58 -2.02"]}, "heaped": {"shape": "three-dimensional", "raised_atoms": 1, "distances_between_neighbours_ang": [2.48, 2.48, 2.48, 2.48, 2.48, 2.48, 2.49, 2.49], "each_atom's_nearest_in_the_slab_ang": ["C 1.93", "C 1.93", "C 1.93", "C 1.93", "Ti 3.77"], "heights_over_the_clean_slab's_highest_atom_but_H_ang": [1.93, 1.93, 1.93, 1.93, 3.68], "largest_move_of_a_slab_atom_but_H_ang": 0.13, "bader_charge_e": 0.48, "atoms'_Hirshfeld_moments_muB": [0.6, 0.6, 0.6, 0.6, -0.1], "moment_of_the_cell_muB": 2.5, "work_function_eV": 4.1, "binding_within_the_cluster_lifted_off_and_frozen_eV": 15.95, "binding_of_that_frozen_cluster_to_the_slab_eV": 14.03, "distance_to_its_periodic_image_ang": 7.6, "atoms_from_its_middle_ang": ["Re 0.34 -1.72 -0.35", "Re 1.72 0.34 -0.35", "Re -1.72 -0.34 -0.35", "Re -0.34 1.72 -0.35", "Re 0.00 0.00 1.40"], "nearest_slab_atoms_ang": ["C 2.18 0.44 -2.22", "C -2.18 -0.44 -2.22", "C -0.44 2.18 -2.22", "C 0.44 -2.18 -2.22", "Ti 0.00 0.00 -2.37", "Ti 1.76 2.64 -2.35", "Ti 2.64 -1.77 -2.35", "Ti -1.77 -2.64 -2.35", "Ti -2.65 1.76 -2.35", "Ti 4.30 0.87 -2.37", "Ti -0.87 4.30 -2.37", "Ti -4.30 -0.87 -2.37", "Ti 0.87 -4.30 -2.37"]}}, "lone_adatom": {"binding_against_the_free_atom_eV": {"r²SCAN+rVV10": 4.63, "RPBE": 3.98, "PBEsol": 5.51}, "in_r²SCAN+rVV10": {"each_atom's_nearest_in_the_slab_ang": ["C 1.89, C 1.89"], "heights_over_the_clean_slab's_highest_atom_but_H_ang": [1.54], "largest_move_of_a_slab_atom_but_H_ang": 0.36, "bader_charge_e": 0.38, "atoms'_Hirshfeld_moments_muB": [0.0], "moment_of_the_cell_muB": 0.0, "work_function_eV": 3.92}}, "free_atom's_unpaired_electrons": {"r²SCAN+rVV10": 5.0, "RPBE": 5.0, "PBEsol": 5.0}, "bulk_metal_cohesive_energy_eV": {"r²SCAN+rVV10": 7.96, "RPBE": 7.04, "PBEsol": 8.79}, "clean_slab_in_r²SCAN+rVV10": {"work_function_eV": 4.5}, "other_runs": "Those of the lone adatom, the clean slab and the other references are in this pair's record of two atoms, and each smaller cluster's in its own.", "run_times": ["relaxations with a learned potential, and not DFT, 5 runs (109 atoms): 1 to 16 s each on one shared H100.", "search for a cluster's structures on the learned potential PET-MAD-S v1.6.0 (109 atoms): 623 s on 8 vCPUs (AMD EPYC).", "search for a cluster's structures on the learned potential PET-OMat-S v1.0.0 (109 atoms): 1,080 s on 8 vCPUs (AMD EPYC).", "r²SCAN+rVV10 points of a first look at a cluster, in the DFT code, 9 runs (109 atoms): 14 to 20 s each on one H100.", "r²SCAN+rVV10 points of a first look at a cluster (first steps chosen on PET-MAD-S v1.6.0, corrected to them), in the DFT code, 4 runs (109 atoms): 27 to 36 s each on one H100.", "r²SCAN+rVV10 points of a first look at a cluster (first steps chosen on PET-OMat-S v1.0.0, corrected to them), in the DFT code, 8 runs (109 atoms): 20 to 32 s each on one H100.", "r²SCAN+rVV10 points that relax a cluster (first steps chosen on PET-MAD-S v1.6.0, corrected to them), in the DFT code, 2 runs (109 atoms): 35 to 60 s each on one H100.", "r²SCAN+rVV10 points that relax a cluster, with the search for lower states, in the DFT code (109 atoms): 51 s on one H100.", "r²SCAN+rVV10 points that relax a cluster, with the search for lower states (first steps chosen on PET-MAD-S v1.6.0, corrected to them), in the DFT code (109 atoms): 84 s on one H100.", "RPBE points that relax a cluster, with the search for lower states, in the DFT code (109 atoms): 46 s on one H100.", "PBEsol points that relax a cluster, with the search for lower states, in the DFT code (109 atoms): 35 s on one H100.", "r²SCAN+rVV10 single points of a cluster lifted off its slab, with the search for lower states, in the DFT code, 2 runs (5 atoms): 28 to 32 s each on one H100.", "RPBE points that relax a cluster, with the search for lower states (first steps chosen on PET-MAD-S v1.6.0, corrected to them), in the DFT code (109 atoms): 56 s on one H100.", "PBEsol points that relax a cluster, with the search for lower states (first steps chosen on PET-MAD-S v1.6.0, corrected to them), in the DFT code (109 atoms): 53 s on one H100."]}